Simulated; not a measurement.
{"material": "Fm-3m SrF₂(111) on R-3m KLaS₂(0001)", "family": "junctions of semiconductors and insulators", "design": {"substrate": "KLaS2", "film": "SrF2", "fit": 1}, "method": "One abrupt interface between two stoichiometric slabs in vacuum, at 0 K, with the film strained to the substrate. Indices are on the axes of each space group's standard setting. Each crystal was relaxed beforehand in r²SCAN+rVV10 in VASP. The learned potential PET-MAD ranked its faces and endings, and with D3 chose the arrangement, and but for magnetic metals and some other magnets set the film's thinning and inner displacements and each slab's far face, which DFT holds as they are. r²SCAN+rVV10 in our DFT code (PAW, 480 eV, dipole correction) relaxed up to 6 Å on each side of the interface, and the same atoms of each slab alone, for up to three pairs of endings. The values are those of the pair with the highest work of separation less the cost of its two cuts, which is the potential's less what the bare slabs gain in DFT. Band edges are those of the unstrained bulk crystals in HSE06, plus any spin–orbit shift from r²SCAN in VASP, lined up by the atoms' potentials in each slab's middle, and followed to the interface along any field there.", "check_against_measurements": {"summary": "The valence offsets were compared with published measurements on 103 pairs, whatever face was measured, and the conduction offsets on 40, many of them derived from measured gaps. They were 0.91 and 0.93 eV off (root mean square). Half of the valence offsets were within 0.38 eV, but 19 missed by over 1 eV, and the worst by 3.9 eV. Sorted afterwards, those with a face that is said to be made neutral by a partly filled plane, or with a warning of a field, did no better than predicting no change, and those with a gap of over 6 eV were about 1.2 eV off. The work and the dipole are unchecked. About a fifth of the library was added after this comparison: most of its magnets, ordered alloys and semimetals, every crystal of over 24 atoms, and those with Pr, Nd or a noble gas.", "properties": {"valence offset": {"bar": "missed, with a mean error in a change of 0.92 eV, against a bar of 0.35 and 1.76 for predicting no change", "least_change_taken_as_resolved": "0.95 eV"}, "conduction offset": {"bar": "missed, with a mean error in a change of 0.70 eV, against a bar of 0.35 and 1.42 for predicting no change", "least_change_taken_as_resolved": "0.95 eV"}}}, "known_limit": "Our DFT code often warns that a k-mesh, which is shifted off Γ, lacks the crystal's symmetry. For 107 bulk crystals with that warning, the HSE06 gaps were within 0.1 eV of VASP's. Its effect on the slabs is untested.", "warnings": ["Nothing tests how far the two crystals would react in time, or whether this interface could be grown. Other faces, endings or oxygen contents can give very different values."], "caution": "Some of these results are doubtful; see the notes after them.", "substrate": {"formula": "KLaS2", "space_group": "R-3m", "lattice_lengths_A": [4.272, 4.272, 21.785], "face": "(0001)", "cells_in_the_ending": 2, "outer_planes_before_relaxing": "K, S₂ at 2.1 Å", "on_the_relaxed_bare_face": "each element's outermost atom lies at a depth of 0.0 Å for K, 1.7 Å for S and 3.2 Å for La", "hse06_gap_eV": 3.45, "r2scan_rvv10_gap_without_spin_orbit_coupling_eV": 2.95, "spin_orbit_coupling_included": true, "bare_ionisation_energy_eV": 3.09, "bare_electron_affinity_eV": -0.35}, "film": {"formula": "SrF2", "space_group": "Fm-3m", "lattice_lengths_A": [5.774, 5.774, 5.774], "face": "(111)", "cells_in_the_ending": 1, "outer_planes_before_relaxing": "F, Sr at 0.8 Å, F at 1.7 Å", "on_the_relaxed_bare_face": "each element's outermost atom lies at a depth of 0.0 Å for F and 0.7 Å for Sr", "note": "The lattice lengths are the unstrained crystal's, and the bare levels the strained film's.", "hse06_gap_eV": 9.07, "r2scan_rvv10_gap_without_spin_orbit_coupling_eV": 7.5, "spin_orbit_coupling_included": true, "bare_ionisation_energy_eV": 9.16, "bare_electron_affinity_eV": 0.09}, "fit": "2 cells of SrF₂(111) on 2 of KLaS₂(0001), with [10-1] along [11-20], in 31.6 Å² and 60 atoms; the film is strained by +4.6% and +4.6% in the plane and −3.9% along its normal", "values": {"valence_offset_eV": -4.63, "conduction_offset_eV": 1.0, "work_of_separation_J_per_m2": 0.41, "shortest_distance_across_A": 2.69, "interface_dipole_eV": 1.44, "alignment": "straddling (type I), with the lower conduction edge in KLaS₂ and the higher valence edge in KLaS₂"}, "standard_errors": {}, "definitions": {"valence_offset_eV": "The film's valence edge less the substrate's.", "conduction_offset_eV": "The film's conduction edge less the substrate's.", "work_of_separation_J_per_m2": "The energy to part the interface into two relaxed slabs, with the film still strained.", "shortest_distance_across_A": "The shortest distance between an atom of the substrate and one of the film.", "interface_dipole_eV": "How far joining raises the film's levels against the substrate's, from where a common vacuum level puts them."}, "search": ["the learned potential PET-MAD, with D3's dispersion, relaxed 32 placings, and has a work of separation of 0.50 J/m² for this one", "KLaS₂(0001) is made neutral by a partly filled outer plane, and ends, before relaxing and in 2 cells of its face, in K, S₂ at 2.1 Å", "SrF₂ ends, before relaxing and in one cell of its face, in F, Sr at 0.8 Å, F at 1.7 Å"], "other_endings": [], "bonding": "shortest distance across 2.69 Å (F–K, the film's atom first); contacts within 1.17 times their covalent radii and 0.7 Å of both atoms' shortest: F–K 12.7 per nm² at 2.69–2.74 Å, Sr–K 9.5 per nm² at 3.20–3.23 Å, Sr–S 3.2 per nm² at 3.42 Å", "structure": {"cell_A": [[-2.136, 3.7, 0.0], [-6.408, -3.7, 0.0], [0.0, 0.0, 53.76]], "symbols": "K S S La La S S K K S S La La S S K K S S La La S S K F Sr F F Sr F F Sr F F Sr F F Sr F F Sr F F Sr F F Sr F F Sr F F Sr F F Sr F F Sr F", "substrate_atoms": 24, "positions_from_the_learned_potential_A": [[-4.31, -0.02, 7.1], [-6.38, -1.22, 8.91], [-2.17, -1.25, 8.84], [-2.12, 1.24, 10.37], [-4.29, -2.48, 10.46], [-4.25, 0.02, 11.96], [-0.03, -0.02, 11.95], [-4.27, 2.47, 14.01], [-6.41, -1.23, 14.01], [-6.41, 1.23, 16.1], [-2.14, 1.23, 16.1], [-2.14, 3.7, 17.64], [-4.27, -0.0, 17.64], [-4.27, 2.47, 19.18], [-6.41, -1.23, 19.18], [-2.14, 1.23, 21.27], [-6.41, 1.23, 21.27], [-4.27, 0.01, 23.3], [-0.0, 0.0, 23.28], [-6.44, -1.24, 24.86], [-2.12, -1.21, 24.84], [-2.12, 1.25, 26.38], [-4.29, -2.47, 26.32], [-4.29, -0.01, 27.99], [-2.14, 1.26, 46.66], [-2.14, -1.21, 45.94], [-4.28, 0.03, 45.19], [-2.14, -1.21, 43.51], [-4.27, 0.03, 42.76], [-2.14, 1.26, 42.0], [-4.27, 0.03, 40.3], [-2.14, 1.26, 39.55], [-2.14, -1.21, 38.8], [-2.14, 1.26, 37.09], [-2.14, -1.21, 36.34], [-4.28, 0.03, 35.59], [-2.14, -1.21, 33.89], [-4.26, 0.03, 33.16], [-2.12, 1.27, 32.32], [-4.25, 0.03, 30.7], [-2.03, 1.31, 29.87], [-2.25, -1.28, 29.24], [-4.27, -2.44, 46.66], [-6.41, -1.21, 45.94], [-6.41, -3.67, 45.19], [-6.41, -1.21, 43.51], [-6.41, -3.67, 42.76], [-4.28, -2.44, 42.0], [-6.41, -3.67, 40.3], [-4.28, -2.44, 39.55], [-6.41, -1.21, 38.8], [-4.27, -2.44, 37.09], [-6.41, -1.21, 36.34], [-6.41, -3.67, 35.59], [-6.41, -1.21, 33.89], [-0.02, 0.01, 33.17], [-4.29, -2.45, 32.43], [-0.03, 0.0, 30.67], [-4.34, -2.49, 30.07], [-6.32, -1.17, 29.36]], "relaxed_positions_A": [[-4.31, -0.02, 7.1], [-6.38, -1.22, 8.91], [-2.17, -1.25, 8.84], [-2.12, 1.24, 10.37], [-4.29, -2.48, 10.46], [-4.25, 0.02, 11.96], [-0.03, -0.02, 11.95], [-4.27, 2.47, 14.01], [-6.41, -1.23, 14.01], [-6.41, 1.23, 16.1], [-2.14, 1.23, 16.1], [-2.14, 3.7, 17.64], [-4.27, 0.0, 17.64], [-4.27, 2.47, 19.18], [-6.41, -1.23, 19.18], [-2.14, 1.23, 21.27], [-6.41, 1.23, 21.27], [-4.28, 0.0, 23.37], [-0.01, 0.0, 23.34], [-6.44, -1.25, 24.9], [-2.12, -1.22, 24.89], [-2.12, 1.25, 26.44], [-4.3, -2.48, 26.4], [-4.29, -0.0, 28.03], [-2.12, 1.25, 46.67], [-2.12, -1.21, 45.96], [-4.26, 0.02, 45.21], [-2.12, -1.21, 43.53], [-4.26, 0.03, 42.77], [-2.13, 1.25, 42.02], [-4.26, 0.02, 40.31], [-2.13, 1.25, 39.56], [-2.13, -1.21, 38.81], [-2.12, 1.25, 37.11], [-2.13, -1.21, 36.36], [-4.26, 0.02, 35.61], [-2.12, -1.21, 33.9], [-4.24, 0.03, 33.16], [-2.11, 1.26, 32.36], [-4.24, 0.03, 30.73], [-2.02, 1.31, 29.87], [-2.23, -1.28, 29.3], [-4.26, -2.45, 46.67], [-6.39, -1.21, 45.96], [-6.4, -3.68, 45.21], [-6.4, -1.21, 43.53], [-6.39, -3.67, 42.77], [-4.26, -2.45, 42.02], [-6.4, -3.68, 40.31], [-4.26, -2.45, 39.56], [-6.4, -1.21, 38.81], [-4.26, -2.45, 37.11], [-6.4, -1.21, 36.36], [-6.4, -3.68, 35.61], [-6.4, -1.21, 33.9], [-0.01, 0.01, 33.16], [-4.27, -2.46, 32.46], [-0.02, 0.0, 30.71], [-4.33, -2.49, 30.09], [-6.32, -1.17, 29.45]], "largest_force_eV_per_A": 0.057}, "notes_on_the_results": {"warnings": ["KLaS₂'s bare levels, and so the dipole, are those of its partly filled plane, and may be far from a real surface's. So may the line-up, where the crystals hardly bond.", "In the slab of SrF₂, the elements' potentials have shifted from the bulk's by amounts that differ by 0.31 eV, and their mean places its edges."]}, "run_times": ["structure search with the learned potential PET-MAD and D3 (60 atoms): 101 s on 16 vCPUs (AMD EPYC).", "r²SCAN+rVV10 potentials and edges of a bulk crystal in our DFT code, 2 runs (3 to 4 atoms): 7 to 8 s each on 16 vCPUs (AMD EPYC, Intel Xeon).", "HSE06 band edges of a bulk crystal in our DFT code, 2 runs (3 to 4 atoms): 8 to 9 s each on 16 vCPUs (AMD EPYC, Intel Xeon).", "r²SCAN+rVV10 relaxation of a slab in our DFT code, 3 runs (24 to 60 atoms): 26 to 147 s each on 16 vCPUs (AMD EPYC).", "r²SCAN+rVV10 single point of a slab in our DFT code, 3 runs (24 to 60 atoms): 22 to 51 s each on 16 vCPUs (AMD EPYC)."]}